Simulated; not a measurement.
{"series": "Reactions of Co(acac)2 in the gas: abstraction at C–H", "what_changes": "the other molecule", "about": "These values are gathered from the members' own records, and the series may have further members that aren't given here. A pair of members is compared in the methods that have both. The methods disagree on it if two put it in opposite orders, each by more than any stated margin, and it's otherwise too close to tell if one is within that margin. Signs are counted likewise. A percentage is null where the mean size is within the margin. Agreement between methods doesn't show that they're right.", "quantities": [{"quantity": "the reaction's enthalpy at 298 K, in kJ/mol", "methods_and_checks": ["Single points in def2-TZVPD in PySCF, on ωB97X-D3(BJ) structures (or in a few cases ωB97X-V's) that the learned potential OrbMol-v2 proposed, with harmonic thermal terms. Each is one reaction of free molecules in the gas, which was listed by rule, and the pair may react faster in another way. Against measurements on small molecules, ωB97M-V missed three of our five marks. Its reaction enthalpies are off by 7 kJ/mol on average (8%) in 27 cases with no transition metal, which passed, and by 20 (24%) in 14 with one, which missed. Its 16 rates of abstraction are off threefold on average, which passed. Its 12 other rates are off twentyfold, and their changes between like cases by 106%, which missed. The worst are its only two of transition metals: Ti(NMe2)4 with NH3 is ten million times too slow, for no known reason, and Fe(CO)4 with H2, which changes spin, 20,000 times too fast. Its 20 activation energies are off by 7 kJ/mol (42%), which missed. In that order CCSD(T), which lacks that Ti case, is off by 6%, 16%, elevenfold, eightfold and 21%. Four more cases have no calculated rate. Nearly all the rates are of silanes and germanes, and none is of Mo, W, Ru, Rh or Ir, nor of an exchange between centres, a silylation, an addition to an oxo or a transfer of O."], "members": [{"member": "Co(acac)2 + CH3 → Co(CH3C(O)CHC(CH2)O)(acac) + CH4 (acac is acetylacetonate, C5H7O2) (Co(acac)2 as a quartet) (Co(CH3C(O)CHC(CH2)O)(acac) as a quintet)", "ωB97M-V": -44.7, "PW6B95-D3(BJ)": -53.5, "PBE0-D3(BJ)": -48.9, "r²SCAN-D4": -52.9}, {"member": "Co(acac)2 + Cl → Co(CH3C(O)CHC(CH2)O)(acac) + HCl (acac is acetylacetonate, C5H7O2) (Co(acac)2 as a quartet) (Co(CH3C(O)CHC(CH2)O)(acac) as a quintet)", "ωB97M-V": -37.2, "PW6B95-D3(BJ)": -43.1, "PBE0-D3(BJ)": -45.5, "r²SCAN-D4": -61.0}, {"member": "Co(acac)2 + H → Co(CH3C(O)CHC(CH2)O)(acac) + H2 (acac is acetylacetonate, C5H7O2) (Co(acac)2 as a quartet) (Co(CH3C(O)CHC(CH2)O)(acac) as a quintet)", "ωB97M-V": -37.1, "PW6B95-D3(BJ)": -45.3, "PBE0-D3(BJ)": -37.8, "r²SCAN-D4": -61.7}, {"member": "Co(acac)2 + NH2 → Co(CH3C(O)CHC(CH2)O)(acac) + NH3 (acac is acetylacetonate, C5H7O2) (Co(acac)2 as a quartet) (Co(CH3C(O)CHC(CH2)O)(acac) as a quintet)", "ωB97M-V": -53.1, "PW6B95-D3(BJ)": -58.6, "PBE0-D3(BJ)": -57.4, "r²SCAN-D4": -63.0}, {"member": "Co(acac)2 + O → Co(CH3C(O)CHC(CH2)O)(acac) + OH (acac is acetylacetonate, C5H7O2) (Co(acac)2 as a quartet) (O as a triplet) (Co(CH3C(O)CHC(CH2)O)(acac) as a quintet)", "note": "Its own record has doubts.", "ωB97M-V": -35.7, "PW6B95-D3(BJ)": -40.3, "PBE0-D3(BJ)": -45.4, "r²SCAN-D4": -67.8}, {"member": "Co(acac)2 + OH → Co(CH3C(O)CHC(CH2)O)(acac) + H2O (acac is acetylacetonate, C5H7O2) (Co(acac)2 as a quartet) (Co(CH3C(O)CHC(CH2)O)(acac) as a quintet)", "ωB97M-V": -95.6, "PW6B95-D3(BJ)": -100.7, "PBE0-D3(BJ)": -100.7, "r²SCAN-D4": -111.3}], "agreement": {"margin": 4.0, "all methods": {"on_each_member's_sign": {"agree": 6, "disagree": 0}, "on_each_pair's_order": {"agree": 6, "disagree": 5, "too_close_to_tell": 4}}, "PW6B95-D3(BJ) against ωB97M-V": {"on_each_member's_sign": {"agree": 6, "disagree": 0}, "on_each_pair's_order": {"agree": 12, "disagree": 0, "too_close_to_tell": 3}, "mean_difference": -6.35, "mean_absolute_difference_as_percent_of_the_mean_size": 12.6, "mean_absolute_difference_in_changes_between_members_as_percent_of_their_mean_size": 8.6}, "PBE0-D3(BJ) against ωB97M-V": {"on_each_member's_sign": {"agree": 6, "disagree": 0}, "on_each_pair's_order": {"agree": 10, "disagree": 0, "too_close_to_tell": 5}, "mean_difference": -5.38, "mean_absolute_difference_as_percent_of_the_mean_size": 10.6, "mean_absolute_difference_in_changes_between_members_as_percent_of_their_mean_size": 16.4}, "r²SCAN-D4 against ωB97M-V": {"on_each_member's_sign": {"agree": 6, "disagree": 0}, "on_each_pair's_order": {"agree": 6, "disagree": 4, "too_close_to_tell": 5}, "mean_difference": -19.0, "mean_absolute_difference_as_percent_of_the_mean_size": 37.7, "mean_absolute_difference_in_changes_between_members_as_percent_of_their_mean_size": 48.4}}}, {"quantity": "the enthalpy of the fastest path's highest saddle over the free reactants at 298 K, in kJ/mol", "methods_and_checks": ["Single points in def2-TZVPD in PySCF, on ωB97X-D3(BJ) structures (or in a few cases ωB97X-V's) that the learned potential OrbMol-v2 proposed, with harmonic thermal terms. Each is one reaction of free molecules in the gas, which was listed by rule, and the pair may react faster in another way. Against measurements on small molecules, ωB97M-V missed three of our five marks. Its reaction enthalpies are off by 7 kJ/mol on average (8%) in 27 cases with no transition metal, which passed, and by 20 (24%) in 14 with one, which missed. Its 16 rates of abstraction are off threefold on average, which passed. Its 12 other rates are off twentyfold, and their changes between like cases by 106%, which missed. The worst are its only two of transition metals: Ti(NMe2)4 with NH3 is ten million times too slow, for no known reason, and Fe(CO)4 with H2, which changes spin, 20,000 times too fast. Its 20 activation energies are off by 7 kJ/mol (42%), which missed. In that order CCSD(T), which lacks that Ti case, is off by 6%, 16%, elevenfold, eightfold and 21%. Four more cases have no calculated rate. Nearly all the rates are of silanes and germanes, and none is of Mo, W, Ru, Rh or Ir, nor of an exchange between centres, a silylation, an addition to an oxo or a transfer of O."], "members": [{"member": "Co(acac)2 + CH3 → Co(CH3C(O)CHC(CH2)O)(acac) + CH4 (acac is acetylacetonate, C5H7O2) (Co(acac)2 as a quartet) (Co(CH3C(O)CHC(CH2)O)(acac) as a quintet)", "ωB97M-V": 39.9, "PW6B95-D3(BJ)": 28.3, "PBE0-D3(BJ)": 22.7, "r²SCAN-D4": 21.0}, {"member": "Co(acac)2 + Cl → Co(CH3C(O)CHC(CH2)O)(acac) + HCl (acac is acetylacetonate, C5H7O2) (Co(acac)2 as a quartet) (Co(CH3C(O)CHC(CH2)O)(acac) as a quintet)", "ωB97M-V": -10.4, "PW6B95-D3(BJ)": -27.3, "PBE0-D3(BJ)": -37.5, "r²SCAN-D4": -57.7}, {"member": "Co(acac)2 + H → Co(CH3C(O)CHC(CH2)O)(acac) + H2 (acac is acetylacetonate, C5H7O2) (Co(acac)2 as a quartet) (Co(CH3C(O)CHC(CH2)O)(acac) as a quintet)", "ωB97M-V": 29.2, "PW6B95-D3(BJ)": 18.3, "PBE0-D3(BJ)": 14.1, "r²SCAN-D4": -4.3}, {"member": "Co(acac)2 + NH2 → Co(CH3C(O)CHC(CH2)O)(acac) + NH3 (acac is acetylacetonate, C5H7O2) (Co(acac)2 as a quartet) (Co(CH3C(O)CHC(CH2)O)(acac) as a quintet)", "ωB97M-V": 27.1, "PW6B95-D3(BJ)": 17.3, "PBE0-D3(BJ)": 9.3, "r²SCAN-D4": 0.1}, {"member": "Co(acac)2 + O → Co(CH3C(O)CHC(CH2)O)(acac) + OH (acac is acetylacetonate, C5H7O2) (Co(acac)2 as a quartet) (O as a triplet) (Co(CH3C(O)CHC(CH2)O)(acac) as a quintet)", "note": "Its own record has doubts.", "ωB97M-V": 19.7, "PW6B95-D3(BJ)": 7.7, "PBE0-D3(BJ)": -4.2, "r²SCAN-D4": -90.7}, {"member": "Co(acac)2 + OH → Co(CH3C(O)CHC(CH2)O)(acac) + H2O (acac is acetylacetonate, C5H7O2) (Co(acac)2 as a quartet) (Co(CH3C(O)CHC(CH2)O)(acac) as a quintet)", "ωB97M-V": -3.0, "PW6B95-D3(BJ)": -13.4, "PBE0-D3(BJ)": -18.8, "r²SCAN-D4": -33.6}], "agreement": {"margin": 4.0, "all methods": {"on_each_member's_sign": {"agree": 2, "disagree": 2, "too_close_to_tell": 2}, "on_each_pair's_order": {"agree": 12, "disagree": 3}}, "PW6B95-D3(BJ) against ωB97M-V": {"on_each_member's_sign": {"agree": 5, "disagree": 0, "too_close_to_tell": 1}, "on_each_pair's_order": {"agree": 14, "disagree": 0, "too_close_to_tell": 1}, "mean_difference": -11.9, "mean_absolute_difference_as_percent_of_the_mean_size": 55.4, "mean_absolute_difference_in_changes_between_members_as_percent_of_their_mean_size": 11.5}, "PBE0-D3(BJ) against ωB97M-V": {"on_each_member's_sign": {"agree": 4, "disagree": 1, "too_close_to_tell": 1}, "on_each_pair's_order": {"agree": 14, "disagree": 0, "too_close_to_tell": 1}, "mean_difference": -19.5, "mean_absolute_difference_as_percent_of_the_mean_size": 90.4, "mean_absolute_difference_in_changes_between_members_as_percent_of_their_mean_size": 23.9}, "r²SCAN-D4 against ωB97M-V": {"on_each_member's_sign": {"agree": 2, "disagree": 2, "too_close_to_tell": 2}, "on_each_pair's_order": {"agree": 12, "disagree": 2, "too_close_to_tell": 1}, "mean_difference": -44.6, "mean_absolute_difference_as_percent_of_the_mean_size": 207.0, "mean_absolute_difference_in_changes_between_members_as_percent_of_their_mean_size": 146.6}}}]}